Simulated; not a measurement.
{"reaction": "SiF3I + HI → SiF2I2 + HF", "what": "Protolysis in the gas: the I of HI takes the place of F on Si, and that leaves with its H.", "about": "One reaction of two uncharged molecules in the gas. The first is a precursor for atomic layer or chemical vapour deposition, a fragment of one or the product of its earlier exchanges, and the other a co-reactant, etchant, by-product or radical that it may meet. Such reactions run where doses overlap, and are only analogues of those on a surface. The reaction was listed by rule, so the same pair may react faster in another way, and its molecules may never have been made. Each is taken as a monomer, though some, such as BH3 and many of Al's, dimerise. Formulas show which atoms are joined, and no multiple bonds.", "method": {"program": "PySCF 2.15.1, in Gaussian basis sets with density fitting. Elements beyond Kr have scalar-relativistic core potentials, and lighter ones no relativity.", "search": "The learned potential OrbMol-v2 searched each molecule's shapes, conformers and spins. It sought the path from random guesses with the bonds half made, and by drawing the free molecules together, and followed each saddle down on both sides. Isomers of one complex are taken to interconvert freely.", "structures": "The lowest few forms of each molecule and the lowest path's saddles were relaxed in ωB97X-D3(BJ), in def2-TZVP with def2-SVP on C and H. So were that path's intermediates, and the reactants' complex and the deepest one where the potential binds them by over 34 kJ/mol, in one whole spin. That functional also gave the harmonic vibrations (by finite differences), the dipoles, the Mayer bond orders and the Hirshfeld charges, whose free atoms are spherical, spin-restricted Hartree–Fock ones.", "energies": "Single points on those structures in def2-TZVPD, with no counterpoise correction. ωB97M-V is the main method, and each molecule has the spin that is lowest in it. Open shells are unrestricted, and so is a singlet saddle, pair's complex or molecule with a partly filled d shell, where ωB97X-D3(BJ) finds that lower. Those states were tested for stability only in that functional, from which the others start. The d⁰ molecules of Cr, Ru and Os were tested too, unless a doubt says otherwise, but are taken as open shells only where all four functionals prefer that by 8 kJ/mol or more, since exact exchange favours it. Other singlet molecules are restricted and untested. r²SCAN has no exact exchange, and usually puts barriers too low. Spin–orbit coupling is left out, but for the levels of free O, OH and halogen atoms, which are from separate first-order PBE0 runs in our DFT code.", "CCSD(T)": "On restricted Hartree–Fock orbitals with a frozen core, in def2-TZVPP, plus MP2's change on going to def2-QZVPP. It isn't extrapolated to a complete basis. Transition metals' outer s and p shells, and the d shells of Ga to Br and In to I, are correlated in these valence bases with no counterpoise correction, which overbinds their saddles and complexes (by up to 26 kJ/mol, or 39%, in a few tests in MP2).", "thermal_terms": "Ideal gases at 1 bar, of rigid rotors with unscaled harmonic vibrations, each in one conformer. The entropy of modes under about 100 cm⁻¹ is damped by Grimme's formula. All the methods share these terms.", "rates": "Transition-state theory from the free reactants over each saddle, with Eckart's tunnelling. That is in series with their meeting, as hard spheres 5 Å across, and with the products' parting, by detailed balance with such a meeting (or for a single product, with its falling apart at kT/h). They're forward rates, in the limit of high pressure, with any complex in a steady state. An error of 10 kJ/mol changes one eightfold at 300 °C. The shared entropies' error can be tenfold too, and isn't in the spread."}, "known_errors": ["Against measurements on small molecules, ωB97M-V missed three of our five marks. Its reaction enthalpies are off by 7 kJ/mol on average (8%) in 27 cases with no transition metal, which passed, and by 20 (24%) in 14 with one, which missed. Its 16 rates of abstraction are off threefold on average, which passed. Its 12 other rates are off twentyfold, and their changes between like cases by 106%, which missed. The worst are its only two of transition metals: Ti(NMe2)4 with NH3 is ten million times too slow, for no known reason, and Fe(CO)4 with H2, which changes spin, 20,000 times too fast. Its 20 activation energies are off by 7 kJ/mol (42%), which missed. In that order CCSD(T), which lacks that Ti case, is off by 6%, 16%, elevenfold, eightfold and 21%. Four more cases have no calculated rate. Nearly all the rates are of silanes and germanes, and none is of Mo, W, Ru, Rh or Ir, nor of an exchange between centres, a silylation, an addition to an oxo or a transfer of O.", "In 47 random cases with a rate, most of them small, a separate search from other random starts gave one over ten times higher in 1 (2%), by 300,000 times, and over ten times lower in 2.", "DFT refines only the potential's lowest saddle for a stage, unless that fails. "], "molecules": {"SiF3I": {"spin": "singlet", "reacting_bonds": ["Si–F 1.58 Å, order 1.19"], "charges_e": ["Si +0.53"], "dipole_D": 1.22, "symmetry_number": 3}, "HI": {"spin": "singlet", "reacting_bonds": ["H–I 1.61 Å, order 0.99"], "dipole_D": 0.51, "symmetry_number": 1}, "SiF2I2": {"spin": "singlet", "reacting_bonds": ["Si–I 2.38 Å, order 1.24"], "charges_e": ["Si +0.39"], "dipole_D": 1.18, "symmetry_number": 2}, "HF": {"spin": "singlet", "reacting_bonds": ["H–F 0.93 Å, order 0.97"], "dipole_D": 1.9, "symmetry_number": 1}}, "reaction_enthalpy_at_298_K_kJ_mol": {"ωB97M-V": 77.7, "PW6B95-D3(BJ)": 72.6, "PBE0-D3(BJ)": 65.0, "r²SCAN-D4": 78.8, "CCSD(T)": 78.3, "range": "13.8 kJ/mol, 19% of their mean size", "signs": "agree"}, "of_which_zero_point_kJ_mol": 4.6, "reaction_entropy_at_298_K_J_mol_K": 1.1, "ωB97M-V_reaction_free_energy_at_1_bar_kJ_mol": {"100 °C": 77.5, "200 °C": 77.6, "300 °C": 77.6, "400 °C": 77.7}, "paths": [{"whole_spin": "singlet", "tries": 192, "path": "The lowest found. A lower one may exist.", "stages": [{"saddle_between": "the reactants' complex and the products' complex, by descents in DFT", "imaginary_mode_cm-1": "248i", "enthalpy_over_the_free_reactants_at_298_K_kJ_mol": {"ωB97M-V": 175.0, "PW6B95-D3(BJ)": 169.0, "PBE0-D3(BJ)": 159.5, "r²SCAN-D4": 163.1, "CCSD(T)": 186.0, "range": "26.5 kJ/mol, 16% of their mean size", "signs": "agree"}, "of_which_zero_point_kJ_mol": 4.9, "entropy_at_298_K_J_mol_K": -138.0, "parting": ["Si–F 1.86 Å, order 0.60", "H–I 2.01 Å, order 0.38"], "forming": ["Si–I 2.71 Å, order 0.75", "H–F 1.05 Å, order 0.61"], "charge_on_the_first_reactants_atoms_e": -0.04, "structure_Å": "F 0.00 0.00 0.00; Si 0.06 1.05 1.18; F 1.62 1.39 1.18; F 0.42 0.23 2.81; I -0.76 3.29 0.90; I -2.33 0.12 2.06; H -0.57 -0.07 3.01"}]}], "rates": {"°C": [100, 200, 300, 400], "log10_rate_constant_cm3_per_molecule_and_s": {"ωB97M-V": [-38.2, -32.9, -29.4, -27.0], "PW6B95-D3(BJ)": [-37.3, -32.2, -28.9, -26.5], "PBE0-D3(BJ)": [-36.0, -31.2, -28.0, -25.8], "r²SCAN-D4": [-36.5, -31.6, -28.3, -26.0], "CCSD(T)": [-39.7, -34.1, -30.4, -27.8], "range": [3.7, 2.9, 2.4, 2.0]}, "ωB97M-V_log10_chance_per_collision": [-28.6, -23.3, -19.9, -17.5], "ωB97M-V_limited_at_300_°C_by": "a saddle", "ωB97M-V_tunnelling_factor_at_the_highest_saddle": [1.0, 1.0, 1.0, 1.0]}, "run_times": ["search over shapes, conformers and spins, with the learned potential OrbMol-v2, 4 runs (2 to 5 atoms): 7 to 19 s each on 4 vCPUs (AMD EPYC, Intel Xeon).", "ωB97X-D3(BJ) relaxations and vibrations, and single points in four functionals, in PySCF, 2 runs (5 atoms): 82 to 261 s each on 8 vCPUs (AMD EPYC).", "ωB97X-D3(BJ) relaxations and vibrations, and single points in four functionals, in PySCF, 2 runs (2 atoms): 10 to 11 s each on 4 vCPUs (AMD EPYC).", "search for a reaction's path, with the learned potential OrbMol-v2, 2 runs (7 atoms): 150 to 254 s each on 16 vCPUs (AMD EPYC).", "ωB97X-D3(BJ) saddle search and vibrations, and single points in four functionals, in PySCF (7 atoms): 807 s on 8 vCPUs (AMD EPYC).", "CCSD(T) in a triple-zeta basis, and MP2 in that and a quadruple-zeta one, in PySCF (7 atoms): 875 s on 16 vCPUs (AMD EPYC).", "CCSD(T) in a triple-zeta basis, and MP2 in that and a quadruple-zeta one, in PySCF, 2 runs (5 atoms): 120 to 301 s each on 8 vCPUs (AMD EPYC).", "CCSD(T) in a triple-zeta basis, and MP2 in that and a quadruple-zeta one, in PySCF, 2 runs (2 atoms): 4 to 5 s each on 4 vCPUs (AMD EPYC)."]}